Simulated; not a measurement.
{"formula": "Ba2WN3", "space_group": "P-1", "property": "elastic stiffness", "method": {"name": "r²SCAN, from the stresses under strains of about 1% with the atoms relaxed, at 0 K", "program": "dft", "known_error": "In our tests of r²SCAN on semiconductors and insulators without moments, the bulk modulus was typically 6% from the measured one (167 crystals), and the shear modulus 4%, mostly too high (57)."}, "notes": ["The constants are the independent ones, in Voigt's notation, with x along a and y in the plane of a and b.", "The first three moduli are a polycrystal's, as Hill's means of Reuss's and Voigt's bounds, and they give the sound speeds and the Debye temperature. The hydrostatic bulk modulus is a single crystal's, in the limit of zero pressure. The minimum conductivity is Cahill's estimate of what vibrations alone would carry in the same solid fully disordered, at high temperature, and isn't the crystal's.", "An elastically stable crystal can still have unstable vibrations.", "The values leave out spin–orbit coupling."], "values": {"bulk_modulus_GPa": 78.5, "shear_modulus_GPa": 31.8, "young_modulus_GPa": 84.1, "poisson_ratio": 0.32, "elastically_stable": true, "elastic_constants_GPa": {"C11": 108, "C12": 57.1, "C13": 47.0, "C22": 140, "C23": 56.7, "C33": 148, "C44": 36.4, "C55": 28.6, "C66": 24.2, "C14": 3.5, "C15": -4.2, "C16": -5.6, "C24": -2.9, "C25": 1.8, "C26": 6.1, "C34": 12.1, "C35": -2.8, "C36": 1.6, "C45": -1.2, "C46": -0.7, "C56": -4.2}, "density_g_per_cm3": 7.02, "hydrostatic_bulk_modulus_GPa": 77.3, "bulk_modulus_bounds_GPa": [77.3, 79.8], "shear_modulus_bounds_GPa": [30.1, 33.5], "universal_anisotropy_index": 0.61, "bulk_over_shear_modulus": 2.47, "young_moduli_along_x_y_z_GPa": [76.5, 96.4, 114], "linear_compressibilities_along_x_y_z_per_TPa": [6.1, 3.06, 3.78], "longitudinal_sound_speed_km_per_s": 4.15, "transverse_sound_speed_km_per_s": 2.13, "mean_sound_speed_km_per_s": 2.38, "debye_temperature_K": 263, "minimum_lattice_thermal_conductivity_W_per_m_K": 0.64}, "structure": {"cell": {"a": 6.198, "b": 6.434, "c": 7.248, "alpha": 72.55, "beta": 68, "gamma": 63.55}, "sites": [["Ba", "2i", 0.0787, 0.192, 0.1799], ["Ba", "2i", 0.3423, 0.57, 0.292], ["W", "2i", 0.3552, 0.0601, 0.6888], ["N", "2i", 0.1132, 0.3509, 0.75], ["N", "2i", 0.3178, 0.915, 0.496], ["N", "2i", 0.4099, 0.8373, 0.9103]], "relaxed_in": "r²SCAN", "starting_structure": "a guess, made by putting other elements into a known structure and scaling its cell"}, "ground_state": {"method": "r²SCAN", "program": "dft", "energy_above_hull_meV_per_atom": 1, "magnetic_order": "none"}, "notes_on_the_results": {"notes": ["The remaining notes are on the crystal's structure and ground state.", "At its size, the gap in r²SCAN is typically 20 to 40% too narrow, by our tests, and can be under half the real one."]}, "run_times": {"this_property": ["r²SCAN relaxation in a fixed cell for the elastic constants, 13 runs (12 atoms, 245 k-points): from 24 s (6 steps) to 48 s (5 steps) on 16 vCPUs (AMD EPYC), summing to 7.6 min."]}}